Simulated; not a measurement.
{"series": "Adsorption of EtSH on AlN(0001)", "what_changes": "how the surface is ended", "about": "These values are gathered from the members' own records, and the series may have further members that aren't given here. A pair of members is compared in the methods that have both. The methods disagree on it if two put it in opposite orders, each by more than any stated margin, and it's otherwise too close to tell if one is within that margin. Signs are counted likewise. A percentage is null where the mean size is within the margin. Agreement between methods doesn't show that they're right.", "quantities": [{"quantity": "adsorption energy, in eV", "methods_and_checks": ["Plane-wave PAW DFT, with one adsorbate in a periodic slab's cell. A learned potential proposed the poses, r²SCAN+rVV10 relaxed the best, and the other functionals took its lowest structure, which they relaxed again on metals and left as it was elsewhere, so another form may be lower in them. Each value is for the lowest structure found in which the adsorbate stays whole, counted from the clean slab and the free adsorbate, and is negative for binding. A member that reacted in every start, or in effect in its lowest structure, is missing. Reactions weren't searched for and no barrier was calculated, so a member with no remark on a lower product may be only metastable too. Members can also differ in their cell, as each one's coverage shows, and unlike surfaces in their slab's thickness and in how fully they're ended."], "members": [{"member": "AlN(0001), with three F for every four top Al atoms", "note": "1.0 per nm²; S bonded to the surface's Al at 2.39 Å, hydrogen-bonded, with 5 Al–F bonds of the slab opened; its class is unchecked against measurements", "r²SCAN+rVV10": -2.14, "rev-vdW-DF2": -1.75, "RPBE-D3": -1.91, "HSE06-D3": -2.25, "ωB97M-V": -1.93}, {"member": "AlN(0001), with NH₂ on three in four of the top Al atoms and NH₃ on the rest", "note": "1.0 per nm²; hydrogen-bonded; its class is unchecked against measurements", "r²SCAN+rVV10": -0.39, "rev-vdW-DF2": -0.35, "RPBE-D3": -0.41, "HSE06-D3": -0.42, "ωB97M-V": -0.4}, {"member": "AlN(0001), with OH on three in four of the top Al atoms and H₂O on the rest", "note": "1.0 per nm²; hydrogen-bonded; counted from a metastable form of the clean slab; its class is unchecked against measurements", "r²SCAN+rVV10": -0.46, "rev-vdW-DF2": -0.43, "RPBE-D3": -0.43, "HSE06-D3": -0.5, "ωB97M-V": -0.43}], "agreement": {"margin": 0.05, "all methods": {"on_each_member's_sign": {"agree": 3, "disagree": 0}, "on_each_pair's_order": {"agree": 2, "disagree": 0, "too_close_to_tell": 1}}, "rev-vdW-DF2 against r²SCAN+rVV10": {"on_each_member's_sign": {"agree": 3, "disagree": 0}, "on_each_pair's_order": {"agree": 3, "disagree": 0}, "mean_difference": 0.153, "mean_absolute_difference_as_percent_of_the_mean_size": 15.4, "mean_absolute_difference_in_changes_between_members_as_percent_of_their_mean_size": 20.6}, "RPBE-D3 against r²SCAN+rVV10": {"on_each_member's_sign": {"agree": 3, "disagree": 0}, "on_each_pair's_order": {"agree": 2, "disagree": 0, "too_close_to_tell": 1}, "mean_difference": 0.08, "mean_absolute_difference_as_percent_of_the_mean_size": 9.4, "mean_absolute_difference_in_changes_between_members_as_percent_of_their_mean_size": 14.3}, "HSE06-D3 against r²SCAN+rVV10": {"on_each_member's_sign": {"agree": 3, "disagree": 0}, "on_each_pair's_order": {"agree": 3, "disagree": 0}, "mean_difference": -0.06, "mean_absolute_difference_as_percent_of_the_mean_size": 6.0, "mean_absolute_difference_in_changes_between_members_as_percent_of_their_mean_size": 4.6}, "ωB97M-V against r²SCAN+rVV10": {"on_each_member's_sign": {"agree": 3, "disagree": 0}, "on_each_pair's_order": {"agree": 2, "disagree": 0, "too_close_to_tell": 1}, "mean_difference": 0.0767, "mean_absolute_difference_as_percent_of_the_mean_size": 8.4, "mean_absolute_difference_in_changes_between_members_as_percent_of_their_mean_size": 12.6}}}]}